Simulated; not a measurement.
{"formula": "Mg4P6N12Te", "space_group": "I-43m", "property": "lattice thermal conductivity", "of": {"temperature_K": 600}, "method": {"name": "the phonons' Boltzmann equation with three-phonon, four-phonon and isotope scattering, and wave-like tunnelling between branches, on forces from r²SCAN", "program": "The DFT code, phono3py 4.13 and FourPhonon 1.3, with our own scripts for the force constants and the isotopes' scattering", "known_error": "In our test of r²SCAN near 300 K on 44 crystals that are bonded in three dimensions, it lay typically 13% above single crystals' measured values and 50% above polycrystals', and one in ten was off by a factor of 2. Our tests used an earlier version of our scripts."}, "notes": ["The crystal is taken as perfectly ordered, and any mixing of its elements on one kind of site, as in a solid solution, would usually lower the conductivity, and greatly if their masses differ widely.", "The conductivity is a mean over directions, for the perfect lattice as it is at 0 K, whether or not that survives to this temperature.", "The force constants were fitted to the forces in 48 randomly displaced supercells, with Born charges found by perturbation theory with r²SCAN.", "The strongest bonds set the cubic forces' share, which says little of a loosely held atom.", "The carriers' medians are weighted by the heat that each mode carries, and that of the free path needn't be the product of the other two. These medians follow whichever modes still carry the heat, so more scattering can raise them.", "Branches are counted from the lowest at each wavevector.", "The phonons' mesh has 343 wavevectors, and a listed mode's share of the heat is that of all its equivalent wavevectors together. The modes nearest Γ also stand for the longer waves that the mesh misses, so their shares, and those of the lowest frequencies, depend on the mesh.", "Tunnelling between branches is in the conductivity, and is left out of the shares of the heat and of the medians.", "The grains' walls are taken to scatter every phonon.", "Wavevectors q are in the reciprocal axes of the conventional cell.", "The values leave out spin–orbit coupling.", "The remaining notes are on the crystal's structure and ground state.", "The gap in r²SCAN is typically 20 to 30% too narrow, by our tests.", "With spin–orbit coupling a gap in r²SCAN is usually too narrow, so it needn't be nearer the real one than the gap without."], "values": {"conductivity_W_per_m_K": 10, "isotopically_pure_conductivity_W_per_m_K": 11, "conductivity_in_100_nm_grains_W_per_m_K": 5.6, "frequency_below_which_heat_is_carried_in_100_nm_grains_cm-1": {"50%": 138, "90%": 432}, "percent_of_heat_by_the_lowest_three_branches_in_100_nm_grains": 33, "lattice_thermal_diffusivity_mm2_per_s": 3.9, "isochoric_heat_capacity_MJ_per_m3_K": 2.69, "heat_carriers": {"median_free_path_nm": null, "median_speed_km_per_s": 4.0, "median_lifetime_ps": null, "percent_of_heat_capacity_that_carries_half_the_heat": null}, "frequency_below_which_heat_is_carried_cm-1": {"50%": 64, "90%": 254}, "percent_of_heat_by_frequency_cm-1": {"0 to 50": 32, "50 to 100": 29, "100 to 150": 14, "150 to 200": 12, "200 to 250": 3, "250 to 300": 2, "300 to 350": 1, "350 to 400": 1, "400 to 450": 1, "over 450": 5}, "percent_of_heat_by_branch": {"1": 27, "2": 24, "3": 9, "4": 6, "5": 5, "6": 10, "7 to 69": 19}, "modes_that_carry_the_most_heat": [{"branch": 1, "at": "q = (1/7, 1/7, 0)", "equivalent_wavevectors": 12, "frequency_cm-1": 33, "speed_km_per_s": 4.0, "lifetime_ps": null, "percent_of_heat": null}, {"branch": 2, "at": "q = (1/7, 1/7, 0)", "equivalent_wavevectors": 12, "frequency_cm-1": 42, "speed_km_per_s": 4.6, "lifetime_ps": null, "percent_of_heat": null}, {"branch": 3, "at": "q = (1/7, 1/7, 0)", "equivalent_wavevectors": 12, "frequency_cm-1": 68, "speed_km_per_s": 6.8, "lifetime_ps": null, "percent_of_heat": null}, {"branch": 1, "at": "q = (2/7, 1/7, 1/7)", "equivalent_wavevectors": 24, "frequency_cm-1": 58, "speed_km_per_s": 3.4, "lifetime_ps": null, "percent_of_heat": null}, {"branch": 2, "at": "q = (2/7, 1/7, 1/7)", "equivalent_wavevectors": 24, "frequency_cm-1": 62, "speed_km_per_s": 3.4, "lifetime_ps": null, "percent_of_heat": null}, {"branch": 6, "at": "q = (2/7, 1/7, 1/7)", "equivalent_wavevectors": 24, "frequency_cm-1": 138, "speed_km_per_s": 7.1, "lifetime_ps": null, "percent_of_heat": null}, {"branch": 6, "at": "q = (3/7, 1/7, 0)", "equivalent_wavevectors": 24, "frequency_cm-1": 160, "speed_km_per_s": 7.3, "lifetime_ps": null, "percent_of_heat": null}, {"branch": 9, "at": "q = (3/7, 2/7, 1/7)", "equivalent_wavevectors": 48, "frequency_cm-1": 189, "speed_km_per_s": 6.2, "lifetime_ps": null, "percent_of_heat": null}], "heat_capacity_weighted_anharmonic_linewidth_percent_of_frequency": 1.4, "cubic_forces_at_classical_thermal_displacements_percent_of_harmonic": 16, "four_phonon_percent_of_heat_carrying_phonons_scattering": 8, "tunnelling_percent_of_conductivity": 6}, "structure": {"cell": {"a": 8.411}, "sites": [["Mg", "8c", 0.1874, 0.1874, 0.1874], ["P", "12d", 0.25, 0.5, 0], ["N", "24g", 0.1451, 0.1451, 0.4256], ["Te", "2a", 0, 0, 0]], "relaxed_in": "r²SCAN", "starting_structure": "a guess, made by putting other elements into another crystal's structure, and relaxing or resizing it with learned potentials"}, "ground_state": {"method": "r²SCAN", "program": "dft", "energy_above_hull_meV_per_atom": 0, "magnetic_order": "none"}, "notes_on_the_results": {"notes": ["The isotopes' scattering is by Tamura's formula, with each atom's density of modes from our own sum over 14,492 wavevectors, in place of phono3py's widths. The Boltzmann equation's time includes two further solutions that were made as checks.", "The conductivity may not be converged, since in the relaxation-time approximation it changes by 19% between a coarser mesh of phonons and this one.", "In a piezoelectric crystal single modes' lifetimes are sensitive to the dynamical quadrupoles, which are left out. So the listed modes have no lifetimes or shares of the heat, and only the speed is given for the carriers.", "The conductivity would be 9% higher without four-phonon scattering, and unchanged in the relaxation-time approximation.", "Our own correction for the longest sound waves, which phono3py's mesh samples poorly, gives 18% of the conductivity.", "Tunnelling isn't calculated again for the mean values without four-phonon scattering, with one isotope of each element and in grains, but is held at 0.59 W/(m K).", "By the fitted force constants, the lowest optical mode at Γ is 105 cm⁻¹, with 68% of its kinetic energy on Te, 12% on P and 11% on Mg; and the lowest mode of the waves that double the cell, at N, is 71 cm⁻¹, moving the atoms mostly along the wavevector, with 76% of its kinetic energy on Te and 13% on Mg.", "A separate calculation of its harmonic spectrum, by frozen waves, found no imaginary mode at its own wavevectors."]}, "run_times": {"this_property": ["Drawing of randomly displaced supercells: 2 s on 4 vCPUs (AMD EPYC).", "r²SCAN single point, 30 runs: from 9 s (115 atoms, 2 k-points) to 29 s (115 atoms, 2×2×2 k-mesh) on 16 vCPUs (AMD EPYC), summing to 6.5 min.", "r²SCAN single point, 22 runs: from 14 s (92 atoms, 1 k-point) to 28 s (69 atoms, 4 k-points) on 4 vCPUs (AMD EPYC), summing to 7.4 min.", "r²SCAN DFPT permittivity and Born charges with their ground state (23 atoms, 32 k-points, further k-points of its own for the field's response): 12 s on 16 vCPUs (AMD EPYC).", "phono3py and FourPhonon, phonon Boltzmann transport with three-phonon scattering and randomly sampled four-phonon processes, after a fit of force constants to given forces (23 atoms, 343 three-phonon q-points): 2.4 min on 16 vCPUs (AMD EPYC).", "Together these used 2.9 vCPU-hours."]}}